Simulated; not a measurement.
{"subject": "The ideal tensile strength of the Σ3 (55-1)/(117)[1-10] asymmetric tilt boundary of Cu (fcc)", "series": ["Tensile strength of grain boundaries in Cu (fcc): the misorientation of the (111) twin, on other planes through [1-10]", "Tensile strength of the Σ3 (55-1)/(117)[1-10] asymmetric tilt boundary in fcc crystals"], "method": "Plane-wave PAW DFT in VASP 6.6.1 (our patched build, which its runs name), at 0 K, without vibrations or spin–orbit coupling. A periodic bicrystal is stretched along its boundaries' normal, with its width held at the bulk's and no shear strain, and its atoms are relaxed at each step. The strength is the highest normal stress on that path. r²SCAN, PBEsol and RPBE each have a path of their own, on their own lattice and with their own random shaking. The cell is too small for a crack or a dislocation to start locally, so this is an ideal strength, far above a real one. The cell has 53 sites, is 2.5 Å across at its narrowest, and has two equivalent boundaries about 13 Å apart. Their starting form was proposed by a search on potentials, relaxed by DFT in our DFT code, and scaled to VASP's lattice. Strains count from that clean cell's height. The steps are of 3% strain, until the stress has fallen by a fifth, or for three steps after its highest. A bicrystal goes on past such a fall while it has slid more than it has opened, and for up to six steps after its highest while its stress is rising again. Two more, of 1.5% and 0.75%, then start from the highest point so far, and from any earlier peak that it fell a fifth from. Each step's start is shaken by 0.02 Å, and relaxed without symmetry, by an optimiser of ours, to 0.008 eV/Å, or until its stress is 30% under the highest. So a stress that is marked as not fully relaxed shows only where we stopped, and might have fallen to nothing. No test for saddles follows, and the highest point usually lies slightly past an instability. The perfect crystal is stretched along the same direction, but unshaken and in its smallest cell, so no slip or longer wave can lower its strength. The datasets are Cu, the cutoff is 450 eV, and the Gaussian smearing is 0.15 eV. The bicrystal's mesh is 11×3×1. Stresses are corrected for the basis's own (Pulay) stress, which was found from the bulk's energies, and is +0.9 GPa in r²SCAN. The k-points that are listed for the lattice's runs are counted before the crystal's symmetry reduced them. The paths have no spin.", "known_errors": "In our tests, other shaking and a finer k-mesh changed 15 strengths of six boundaries by a median 2%, but one by over 10% (Cu with Bi), and moved Cu's stresses before the peak by up to 9% of its strength, and Al's by about 5%. Merely rerunning an Ir boundary that rearranges changed its strength by up to 12%. Doubling the cell's narrow side lowered the strength of Mo's Σ5 (310) by 11%, and made the Σ3 (111) of Mo and W give way sooner too, but didn't change that of NiAl's Σ5 (310). A second code, our DFT code, with the unstretched cell's height and shear relaxed, gave seven r²SCAN strengths from 5% lower to 0.5% higher. ", "lab_check": "Ideal strengths of grain boundaries have no lab check, as real ones fail from flaws at far lower stresses.", "doubts": ["Some of these results are doubtful; see the notes after them."], "the_upper_grain's_perfect_crystal": {"strain_percent_and_stress_GPa": {"r²SCAN": [[0.0, 0.0], [3.0, 5.4], [6.0, 10.1], [9.0, 14.1], [12.0, 17.2], [15.0, 19.9], [18.0, 21.9], [21.0, 23.5], [24.0, 24.5], [27.0, 25.1], [30.0, 25.3], [33.0, 25.3], [33.75, 25.3], [34.5, 25.3], [36.0, 25.2], [39.0, 25.0], [42.0, 24.6]], "PBEsol": [[0.0, 0.0], [3.0, 5.7], [6.0, 10.5], [9.0, 14.6], [12.0, 17.9], [15.0, 20.6], [18.0, 22.7], [21.0, 24.3], [24.0, 25.4], [27.0, 26.0], [30.0, 26.3], [33.0, 26.4], [33.75, 26.4], [34.5, 26.4], [36.0, 26.3], [39.0, 26.2], [42.0, 25.8]], "RPBE": [[0.0, -0.1], [3.0, 4.1], [6.0, 7.7], [9.0, 10.8], [12.0, 13.2], [15.0, 15.2], [18.0, 16.8], [21.0, 17.9], [24.0, 18.7], [27.0, 19.1], [30.0, 19.3], [33.0, 19.3], [33.75, 19.3], [34.5, 19.2], [36.0, 19.2], [39.0, 19.0], [42.0, 18.7]]}, "strength_GPa": {"r²SCAN": 25.3, "PBEsol": 26.4, "RPBE": 19.3}, "r²SCAN_at_the_highest_stress": {"mean_sideways_stress_GPa": 15.9, "shear_stress_on_the_plane_GPa": 1.5}}, "the_lower_grain's_perfect_crystal": {"strain_percent_and_stress_GPa": {"r²SCAN": [[0.0, 0.1], [3.0, 6.3], [6.0, 11.3], [9.0, 15.1], [12.0, 17.9], [15.0, 19.5], [18.0, 20.6], [21.0, 21.4], [24.0, 21.9], [27.0, 22.0], [27.75, 22.0], [28.5, 22.0], [30.0, 21.9], [33.0, 21.9], [36.0, 21.8]], "PBEsol": [[0.0, 0.1], [3.0, 6.6], [6.0, 11.6], [9.0, 15.5], [12.0, 18.4], [15.0, 20.0], [18.0, 21.2], [21.0, 22.1], [24.0, 22.7], [27.0, 22.9], [30.0, 22.9], [33.0, 23.0], [33.75, 23.0], [34.5, 22.9], [36.0, 22.9], [39.0, 22.8], [42.0, 22.5]], "RPBE": [[0.0, 0.1], [3.0, 4.8], [6.0, 8.5], [9.0, 11.4], [12.0, 13.5], [15.0, 14.7], [18.0, 15.5], [21.0, 16.1], [24.0, 16.5], [27.0, 16.6], [30.0, 16.6], [30.75, 16.6], [31.5, 16.6], [33.0, 16.6], [36.0, 16.5], [39.0, 16.3]]}, "strength_GPa": {"r²SCAN": 22.0, "PBEsol": 23.0, "RPBE": 16.6}, "r²SCAN_at_the_highest_stress": {"mean_sideways_stress_GPa": 15.5, "shear_stress_on_the_plane_GPa": 2.0}}, "the_boundary": {"strain_percent_and_stress_GPa": {"r²SCAN": [[0.0, 0.0], [3.0, 5.2], [6.0, 9.2], [9.0, 12.7], [12.0, 13.7], [13.5, 14.8], [14.25, 14.4], [15.0, 9.5, "not fully relaxed"], [18.0, 8.0, "not fully relaxed"]], "PBEsol": [[0.0, 0.0], [3.0, 5.4], [6.0, 9.6], [9.0, 13.4], [12.0, 14.3], [13.5, 15.5], [14.25, 16.0], [15.0, 10.1, "not fully relaxed"], [18.0, 8.5, "not fully relaxed"]], "RPBE": [[0.0, -0.2], [3.0, 3.8], [6.0, 6.9], [9.0, 9.6], [12.0, 11.8], [12.75, 10.7], [13.5, 10.9], [15.0, 8.3, "not fully relaxed"]]}, "strength_GPa": {"r²SCAN": 14.8, "PBEsol": 16.0, "RPBE": 11.8}, "r²SCAN_at_the_highest_stress": {"mean_sideways_stress_GPa": 11.8, "shear_stress_on_the_plane_GPa": 0.8}, "r²SCAN_structures": {"most_stretched_bond": {"atoms": "Cu–Cu", "length_A": {"at_0_percent": 2.73, "at_the_highest_stress": 4.75}, "its_nearer_atom_from_a_boundary_A": 1.2}, "roomiest_hole": {"at_0_percent": {"radius_to_the_nearest_nucleus_A": 1.9, "that_atom's_first_distance_from_a_boundary_A": 2}, "at_the_highest_stress": {"radius_to_the_nearest_nucleus_A": 2.4, "that_atom's_first_distance_from_a_boundary_A": 1}, "at_18_percent_not_fully_relaxed": {"radius_to_the_nearest_nucleus_A": 3.5, "that_atom's_first_distance_from_a_boundary_A": 3}}, "largest_sideways_slip_between_neighbours_A": {"at_the_highest_stress": 1.4, "at_18_percent_not_fully_relaxed": 2.2}}}, "result": {"strength_GPa": {"r²SCAN": 14.8, "PBEsol": 16.0, "RPBE": 11.8}, "change_from_the_weaker_perfect_grain_percent": {"r²SCAN": -32.5, "PBEsol": -30.4, "RPBE": -28.9}, "agreement": "The methods span 26% of the highest strength. In r²SCAN, PBEsol and RPBE it's weaker than the weaker perfect grain. In r²SCAN and PBEsol a boundary rearranged before its highest stress, so that comparison is less sure."}, "structure": {"about": "The bicrystal at its highest stress, relaxed in r²SCAN, in Cartesian Å. Its boundaries began near 0.5 and 0.0 of its height.", "cell": [[2.533, 0.0, 0.0], [1.267, 9.046, 0.0], [0.0, 1.214, 30.492]], "atoms": ["Cu 1.90 -0.08 -0.12", "Cu 3.17 6.46 0.45", "Cu 0.64 3.90 0.96", "Cu 1.91 1.67 1.75", "Cu 1.90 8.14 2.02", "Cu 1.90 5.54 2.63", "Cu 0.64 3.29 3.46", "Cu 3.17 7.00 4.39", "Cu 1.90 2.08 5.49", "Cu 1.91 4.77 5.20", "Cu 1.91 8.61 6.18", "Cu 0.64 3.55 7.21", "Cu 3.17 6.34 6.92", "Cu 1.91 1.15 7.88", "Cu 1.91 5.08 8.90", "Cu 1.91 7.88 8.68", "Cu 0.64 2.68 9.65", "Cu 3.17 6.62 10.63", "Cu 1.90 0.39 10.39", "Cu 1.90 4.23 11.36", "Cu 1.90 8.20 12.37", "Cu 0.64 1.88 12.18", "Cu 3.16 5.78 13.05", "Cu 1.90 3.46 13.85", "Cu 3.17 9.69 14.29", "Cu 1.89 7.29 14.76", "Cu 3.17 5.04 15.53", "Cu 0.63 2.43 15.94", "Cu 1.92 9.02 16.60", "Cu 1.90 6.53 17.23", "Cu 1.90 4.02 17.66", "Cu 1.91 1.56 18.22", "Cu 3.17 8.12 18.81", "Cu 3.17 5.61 19.36", "Cu 0.64 3.13 19.88", "Cu 1.91 9.70 20.45", "Cu 1.90 7.21 21.00", "Cu 1.91 4.72 21.55", "Cu 1.91 2.24 22.10", "Cu 3.17 8.79 22.65", "Cu 3.17 6.31 23.20", "Cu 0.64 3.82 23.75", "Cu 0.64 1.33 24.30", "Cu 1.90 7.89 24.85", "Cu 1.90 5.41 25.40", "Cu 1.91 2.92 25.95", "Cu 3.17 9.48 26.50", "Cu 3.17 7.00 27.06", "Cu 0.64 4.52 27.58", "Cu 0.64 2.01 28.15", "Cu 1.90 8.58 28.72", "Cu 1.90 6.10 29.27", "Cu 1.91 3.61 29.73"]}, "notes_on_the_results": {"doubts": ["At its highest point in r²SCAN and RPBE the fixed cell also bears a shear stress, of up to 6% of its strength, so grains that were free to slide might give another value.", "In r²SCAN and PBEsol, the boundary left its starting form before its highest stress, as neighbours slid by over 1 Å, so that is a rearranged structure's."]}, "run_times": ["r²SCAN stresses of the perfect crystal, for its lattice, in VASP (1 atoms): 138 s on 16 vCPUs (AMD EPYC).", "PBEsol stresses of the perfect crystal, for its lattice, in VASP (1 atoms): 50 s on 16 vCPUs (AMD EPYC).", "RPBE stresses of the perfect crystal, for its lattice, in VASP (1 atoms): 86 s on 16 vCPUs (AMD EPYC).", "r²SCAN relaxation in VASP, 9 runs (53 atoms): 2,266 to 16,071 s each on 32 vCPUs (AMD EPYC, Intel Xeon).", "PBEsol relaxation in VASP, 9 runs (53 atoms): 781 to 8,104 s each on 32 vCPUs (AMD EPYC, Intel Xeon).", "RPBE relaxation in VASP, 8 runs (53 atoms): 1,347 to 5,070 s each on 32 vCPUs (AMD EPYC, Intel Xeon).", "r²SCAN relaxation in VASP, 32 runs (1 atoms): 121 to 220 s each on 16 vCPUs (AMD EPYC, Intel Xeon).", "PBEsol relaxation in VASP, 34 runs (1 atoms): 36 to 79 s each on 16 vCPUs (AMD EPYC, Intel Xeon).", "RPBE relaxation in VASP, 33 runs (1 atoms): 41 to 94 s each on 16 vCPUs (AMD EPYC, Intel Xeon)."]}